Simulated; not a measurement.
{"property": "nucleation of a metal on a surface: a small cluster, flat against heaped", "metal": "Co", "atoms": 2, "substrate": "hydroxylated monoclinic HfO₂(-111), with 2.3 terminal OH and 2.3 bridging OH per nm²", "series": ["Co clusters on hydroxylated monoclinic HfO₂(-111), with 2.3 terminal OH and 2.3 bridging OH per nm², by the number of atoms", "Clusters of 2 atoms on hydroxylated monoclinic HfO₂(-111), with 2.3 terminal OH and 2.3 bridging OH per nm², by the metal", "Clusters of 2 Co atoms, by the substrate"], "slab": "The slab was cut from the bulk crystal, with 3 trilayers, of which the lowest is held. Water was split on it, at places that were sought with the learned potential PET-MAD and ranked in r²SCAN+rVV10. Its back has the same ending, which is held too. Its cell has 126 atoms. A terminal OH can lean over to bridge two Hf at almost no change of energy, so an adsorbate can move it. On the like face of ZrO₂ every OH is bridging.", "method": "Plane-wave PAW DFT, with a dipole correction, a 2×2 k-mesh and 0.03 eV of Gaussian smearing, from which the energies are extrapolated to none. r²SCAN+rVV10 (cutoff 570 eV) chose the structures. PBEsol (510 eV) and rev-vdW-DF2 (510 eV) relaxed those again wherever they give a value, with no wider search. All are on r²SCAN+rVV10's lattice. HSE06+D3(BJ) (510 eV) gives single points on r²SCAN+rVV10's structures. In the DFT code each final energy had a search for lower electronic states with collinear spins, which doesn't try every magnetic order. There is no spin–orbit, zero-point or thermal term, and no vibrations were calculated. The free atom is in each method's lowest state, which needn't be the real atom's.", "search": "The learned potentials PET-MAD-S v1.6.0 and PET-OMat-S v1.0.0 (with D3) and a third one relaxed 350 random, grown and altered starts, and any that split or came within 4.3 Å of its periodic image was dropped. r²SCAN+rVV10 at 450 eV on a 1×1 k-mesh shifted off Γ began to relax 17 of their low structures, and went on with 11, of which 1 had the full settings. A potential also chose some of the relaxations' steps, but every structure here ends on DFT's own forces (at most 0.06 eV/Å, or 0.08 in the other relaxed methods).", "definitions": "A cluster is heaped if an atom sits on top of others, or stands over 1.2 Å above one and clearly further from the slab, so an upright one counts. Any other is called flat, and can be tilted, puckered or even three-dimensional. Either may be a saddle. One under which a bond of the slab has parted counts apart, as reacted. Reactions, alloying and defects weren't searched for. But for their difference, the energies are of the lower of flat and heaped, and a positive binding is a gain.", "known_errors": "This method missed our own marks against measurements. In r²SCAN+rVV10, dimers' binding on metals had a median error of 47% (0.09 eV; always guessing the measured median gives 34%), too strong in 6 of 14, with the right sign in 10 of 11 changes over 0.1 eV. Lone atoms' binding, nearly all on metals, had a median error of 26% (0.53 eV; always guessing the measured median gives 15%), too strong in 21 of 26, with the right sign in 48 of 62 changes over 0.1 eV. Whether the flat cluster of six is the lower gave the observed wetting in 50 of 59 pairs, and wrongly said 'wets' in 9 and 'does not wet' in 0, while guessing that metals alone are wetted gets 50. No nitride, silica or passivated face was among these. A search of twice the effort from another seed, on 25 random pairs of this sort, ended over 0.1 eV lower for 8 of 129 structures and as much higher for 1 (by at most 1.2 eV, or 11% of that one's binding against free atoms). It found 6 forms that the first hadn't, and missed 3. With a denser mesh (and a metal one layer thicker) or a wider sheet, the binding per atom of 12 clusters of four against free atoms moved by at most 0.09 eV (2%). Heaped less flat moved by at most 0.11 eV (10% of its mean size), but for one case whose new search missed the lowest heap, by 2.0 eV.", "energies_eV": {"binding per atom, against lone adatoms": {"r²SCAN+rVV10": 0.58, "PBEsol": 0.26, "rev-vdW-DF2": 0.28, "HSE06+D3(BJ)": 0.72}, "binding of the last atom, against a lone adatom": {"r²SCAN+rVV10": 1.17, "PBEsol": 0.53, "rev-vdW-DF2": 0.55, "HSE06+D3(BJ)": 1.44}, "energy per atom over the bulk metal": {"r²SCAN+rVV10": 2.21, "PBEsol": 2.68, "rev-vdW-DF2": 2.49}, "binding per atom, against free atoms": {"r²SCAN+rVV10": 2.69, "PBEsol": 3.14, "rev-vdW-DF2": 2.68, "HSE06+D3(BJ)": 2.04}}, "agreement_on_the_sign": {"binding per atom, against lone adatoms": "all 4 methods agree"}, "forms_not_found": {"heaped": "Of the heaped structures that r²SCAN+rVV10 followed, 7 became flat."}, "structures_in_r²SCAN+rVV10": {"surface_cell_ang": [[11.87, 0.0], [-4.94, 11.03]], "flat": {"shape": "a line", "raised_atoms": 0, "distances_between_neighbours_ang": [2.24], "each_atom's_nearest_in_the_slab_ang": ["O 1.92", "O 1.99, O 2.03"], "heights_over_the_clean_slab's_highest_atom_but_H_ang": [0.47, 0.45], "largest_move_of_a_slab_atom_but_H_ang": 0.29, "bader_charge_e": 0.31, "atoms'_Hirshfeld_moments_muB": [2.0, 2.1], "moment_of_the_cell_muB": 4.0, "highest_filled_and_lowest_empty_level_on_the_mesh_from_the_vacuum_eV": [-3.85, -2.28], "binding_within_the_cluster_lifted_off_and_frozen_eV": 1.99, "binding_of_that_frozen_cluster_to_the_slab_eV": 3.38, "distance_to_its_periodic_image_ang": 10.1, "atoms_from_its_middle_ang": ["Co 0.03 1.12 0.01", "Co -0.03 -1.12 -0.01"], "nearest_slab_atoms_ang": ["O 0.26 2.24 -1.53", "O -1.74 -2.07 -0.36", "O 0.47 -1.93 -1.80", "H -2.48 -1.72 0.15", "Hf 1.40 0.11 -2.01", "Hf -1.60 -1.40 -2.40", "Hf -1.48 2.01 -2.67", "O -2.55 3.02 -1.07", "O -0.36 0.20 -3.23"]}}, "states_in_HSE06+D3(BJ)": {"flat": {"moment_of_the_cell_muB": 4.0, "highest_filled_and_lowest_empty_level_on_the_mesh_from_the_vacuum_eV": [-4.45, -1.86]}, "clean slab": {"band_edges_from_the_vacuum_on_a_2x2_mesh_through_Gamma_eV": [-7.74, -1.76]}}, "lone_adatom": {"binding_against_the_free_atom_eV": {"r²SCAN+rVV10": 2.1, "PBEsol": 2.87, "rev-vdW-DF2": 2.41, "HSE06+D3(BJ)": 1.32}, "in_r²SCAN+rVV10": {"each_atom's_nearest_in_the_slab_ang": ["O 1.87, O 1.89"], "heights_over_the_clean_slab's_highest_atom_but_H_ang": [0.02], "largest_move_of_a_slab_atom_but_H_ang": 1.3, "bader_charge_e": 0.28, "atoms'_Hirshfeld_moments_muB": [1.3], "moment_of_the_cell_muB": 1.0, "highest_filled_and_lowest_empty_level_on_the_mesh_from_the_vacuum_eV": [-3.86, -2.06]}}, "free_atom's_unpaired_electrons": {"r²SCAN+rVV10": 3.0, "PBEsol": 3.0, "rev-vdW-DF2": 3.0, "HSE06+D3(BJ)": 3.0}, "bulk_metal_cohesive_energy_eV": {"r²SCAN+rVV10": 4.89, "PBEsol": 5.82, "rev-vdW-DF2": 5.17}, "fcc_Co_over_the_hcp_that_is_the_reference_eV": {"r²SCAN+rVV10": -0.04, "PBEsol": 0.02, "rev-vdW-DF2": 0.02}, "clean_slab_in_r²SCAN+rVV10": {"band_edges_from_the_vacuum_on_a_2x2_mesh_through_Gamma_eV": [-7.01, -2.15]}, "run_times": ["relaxations with a learned potential, and not DFT, 5 runs (127 to 128 atoms): 1 to 13 s each on one shared H100.", "search for a cluster's structures on the learned potential PET-MAD-S v1.6.0, 2 runs (127 to 128 atoms): 590 to 1,291 s each on 8 vCPUs (AMD EPYC).", "search for a cluster's structures on the learned potential PET-OMat-S v1.0.0, 2 runs (127 to 128 atoms): 299 to 930 s each on 8 vCPUs (AMD EPYC, Intel Xeon).", "r²SCAN+rVV10 points of a first look at a cluster, in the DFT code, 11 runs (127 to 128 atoms): 343 to 1,507 s each on 8 vCPUs (AMD EPYC, AMD EPYC 9755, Intel Xeon).", "r²SCAN+rVV10 points of a first look at a cluster (first steps chosen on PET-MAD-S v1.6.0, corrected to them), in the DFT code, 10 runs (127 to 128 atoms): 304 to 2,488 s each on 8 vCPUs (AMD EPYC, AMD EPYC 9755, Intel Xeon).", "r²SCAN+rVV10 points of a first look at a cluster (first steps chosen on PET-OMat-S v1.0.0, corrected to them), in the DFT code, 7 runs (127 to 128 atoms): 541 to 2,776 s each on 8 vCPUs (AMD EPYC 9755, Intel Xeon).", "r²SCAN+rVV10 points that relax a cluster, in the DFT code, 5 runs (127 to 128 atoms): 133 to 737 s each on 8 vCPUs (AMD EPYC, AMD EPYC 9755, Intel Xeon).", "r²SCAN+rVV10 points that relax a cluster (first steps chosen on PET-OMat-S v1.0.0, corrected to them), in the DFT code, 4 runs (128 atoms): 1,593 to 3,831 s each on 8 vCPUs (AMD EPYC, AMD EPYC 9755, Intel Xeon).", "r²SCAN+rVV10 points that relax a cluster (first steps chosen on PET-MAD-S v1.6.0, corrected to them), in the DFT code, 7 runs (127 to 128 atoms): 387 to 4,391 s each on 8 vCPUs (AMD EPYC, AMD EPYC 9755, Intel Xeon).", "r²SCAN+rVV10 points that relax a cluster, with the search for lower states, in the DFT code, 3 runs (127 to 128 atoms): 1,268 to 5,136 s each on 16 vCPUs (AMD EPYC, Intel Xeon).", "PBEsol points that relax a cluster, with the search for lower states, in the DFT code, 2 runs (127 to 128 atoms): 1,186 to 3,058 s each on 16 vCPUs (AMD EPYC, Intel Xeon).", "rev-vdW-DF2 points that relax a cluster, with the search for lower states, in the DFT code, 2 runs (127 to 128 atoms): 1,506 to 1,746 s each on 16 vCPUs (AMD EPYC, Intel Xeon).", "HSE06+D3(BJ) single point, with no result as it ran out of memory: 7,354 s on 32 vCPUs (AMD EPYC 9755).", "HSE06+D3(BJ) single point of a cluster on its slab, with the search for lower states, in the DFT code, 2 runs (127 to 128 atoms): 117 to 244 s each on one H100.", "r²SCAN+rVV10 single points of a cluster lifted off its slab, with the search for lower states, in the DFT code (2 atoms): 274 s on 8 vCPUs (AMD EPYC 9755).", "r²SCAN+rVV10 relaxation of a clean slab (126 atoms): 1,119 s on 16 vCPUs (Intel Xeon).", "test of whether clusters break a slab's bonds, on the learned potential PET-MAD-S v1.6.0 (130 atoms): 397 s on 4 vCPUs (AMD EPYC).", "test of whether clusters break a slab's bonds, on the learned potential PET-OMat-S v1.0.0 (130 atoms): 207 s on 4 vCPUs (Intel Xeon).", "drawing of a cluster's random starts, 14 runs (127 to 132 atoms): 2 to 5 s each on 4 vCPUs (AMD EPYC, Intel Xeon).", "PBEsol relaxation of a clean slab, 2 runs (126 atoms): 166 to 484 s each on 16 vCPUs (Intel Xeon).", "rev-vdW-DF2 relaxation of a clean slab, 2 runs (126 atoms): 266 to 363 s each on 16 vCPUs (Intel Xeon).", "r²SCAN+rVV10 single point of a clean slab, with the search for lower states, in the DFT code (126 atoms): 700 s on 16 vCPUs (Intel Xeon).", "r²SCAN+rVV10 states of a free atom in the DFT code (1 atoms): 275 s on 8 vCPUs (AMD EPYC).", "r²SCAN+rVV10 relaxation of a bulk metal in the DFT code, 2 runs (1 to 2 atoms): 14 to 17 s each on 8 vCPUs (AMD EPYC).", "r²SCAN+rVV10 single point of a clean slab, for its band edges, in the DFT code (126 atoms): 10 s on one H200.", "PBEsol single point of a clean slab, with the search for lower states, in the DFT code (126 atoms): 386 s on 16 vCPUs (Intel Xeon).", "PBEsol states of a free atom in the DFT code (1 atoms): 52 s on 8 vCPUs (AMD EPYC).", "PBEsol relaxation of a bulk metal in the DFT code, 2 runs (1 to 2 atoms): 7 to 13 s each on 8 vCPUs (AMD EPYC).", "rev-vdW-DF2 single point of a clean slab, with the search for lower states, in the DFT code (126 atoms): 333 s on 16 vCPUs (Intel Xeon).", "rev-vdW-DF2 states of a free atom in the DFT code (1 atoms): 67 s on 8 vCPUs (AMD EPYC).", "rev-vdW-DF2 relaxation of a bulk metal in the DFT code, 2 runs (1 to 2 atoms): 10 to 15 s each on 8 vCPUs (AMD EPYC).", "HSE06+D3(BJ) single point of a clean slab, with the search for lower states, in the DFT code (126 atoms): 95 s on one H200.", "HSE06+D3(BJ) states of a free atom in the DFT code (1 atoms): 136 s on 8 vCPUs (AMD EPYC).", "HSE06+D3(BJ) single point of a clean slab, for its band edges, in the DFT code (126 atoms): 20 s on one H200."]}